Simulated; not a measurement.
{"title": "Zn dissolved in Ta₄N₅", "series": ["Guests in Ta₄N₅, between the sites", "Guests in Ta₄N₅, on the N site", "Guests in Ta₄N₅, on the Ta site", "Zn in conducting nitrides, between the sites", "Zn in conducting nitrides, on a metal's site", "Zn in conducting nitrides, on a non-metal's site"], "method": "Plane-wave PAW DFT in our DFT code, in a neutral periodic cell of the ideal crystal, of fixed size, at 0 K, with no zero-point energy or spin–orbit coupling. The learned potentials PET-MAD-S 1.6 and PET-OMat-S 1.0 proposed starting structures, and give none of the values. r²SCAN relaxed them with quicker settings: a 2×2×2 k-mesh, a smearing of 0.2 eV, coarser grids, larger cores for a host's late metals, and plane waves that fade out around 390 eV. r²SCAN's energies are single points at those structures, on a 5×5×5 mesh (interpolated from a coarser one) with that cutoff at 510 eV and a search for lower electronic and magnetic states, and are extrapolated from a smearing of 0.1 eV to none. PBEsol, RPBE and optB86b-vdW gave single points on the coarse mesh, with spin only where r²SCAN has moments and with those structures stretched to each one's own lattice, and take r²SCAN's correction for the mesh. Tantalum has 13 valence electrons.", "definitions": "A solution energy is that of putting one guest atom in the crystal, and is positive where that costs energy. The guest comes from hexagonal close-packed Zn. A removed host atom goes to a reservoir at either of two limits. Each is where the host meets that pure element (body-centred cubic Ta; N₂ gas) or, if that comes first, where the other element's vacancies cost nothing. Each method has its own limits, which are named as in r²SCAN. These are outer bounds, which ignore antisites, the host's other compounds and any that the guest would form. A relaxation volume is by how much the defect would swell the crystal at a fixed shape (which the bulk modulus also assumes), from the cell's pressure. The strain energy is roughly what that swelling would take off the solution energy, and hasn't been taken off. A route's highest saddle includes the making of any vacancy, and so is its activation energy in equilibrium, along its easiest direction. Routes and sites that aren't listed aren't compared, and may be lower.", "known_errors": "These solution energies haven't been checked against measurements. Interstitials' barriers in compounds haven't been checked against measurements. In tests, a final mesh 1.6 times as dense moved 9 solution energies by 0.03 eV on average (0.9% of their size, and 0.06 eV at most). Cells of twice the size moved 15 solution energies by 0.05 eV on average (1.4% of their size, and 0.19 eV at most). VASP in our DFT code's place moved 9 solution energies by 0.01 eV on average (0.3% of their size, and 0.03 eV at most).", "host": {"name": "Ta₄N₅", "structure": "rock salt with ordered vacancies on a fifth of the metal sites", "space_group": "I4/m (87)", "r²SCAN lattice constants, Å": [6.864, 6.864, 4.267], "r²SCAN bulk modulus, GPa": 311, "supercell": "135 sites, at least 12.6 Å from their images", "formation energy, eV per atom": {"r²SCAN": -1.26, "PBEsol": -1.26, "RPBE": -0.89, "optB86b-vdW": -1.26}, "r²SCAN mean Bader charges, e": {"Ta": 2.19, "N": -1.75}, "r²SCAN chemical potentials, in eV from the pure elements'": {"Ta-rich": {"Ta": 0.0, "N": -2.27}, "N-rich (where Ta vacancies cost nothing)": {"Ta": -1.96, "N": -0.7}}}, "sites": {"on the Ta site": {"solution energy, eV": {"against pure Ta": {"r²SCAN": 2.59, "PBEsol": 3.29, "RPBE": 2.79, "optB86b-vdW": 3.09}, "Ta-rich": {"r²SCAN": 2.59, "PBEsol": 3.29, "RPBE": 2.79, "optB86b-vdW": 3.09}, "N-rich (where Ta vacancies cost nothing)": {"r²SCAN": 0.63, "PBEsol": 0.46, "RPBE": 1.02, "optB86b-vdW": 0.53}}, "agreement": "r²SCAN, PBEsol, RPBE and optB86b-vdW put its value against pure Ta from 2.59 to 3.29 eV, a spread of 27% of r²SCAN's value.", "in r²SCAN": {"guest's nearest atoms' distances, Å": {"N": [2.12, 2.13, 2.15, 2.15, 2.18, 2.24]}, "guest's Bader charge, e": 1.25, "guest's Bader volume, Å³": 8.2, "guest's moment, μB": 0.0, "relaxation volume, Å³": 0.3, "those distances in the perfect crystal, Å": {"N": [2.07, 2.14, 2.14, 2.17, 2.2, 2.21]}, "guest's distance from the site, Å": 0.11, "largest move of a host atom, Å": 0.14, "strain energy of the fixed cell, eV": 0.0, "atoms around the guest (x y z from it, Å)": "N 0.75 1.98 0.00; N -1.99 0.76 0.00; N 0.12 -0.13 -2.15; N 0.12 -0.13 2.15; N -0.51 -2.12 0.00; N 2.12 -0.74 0.00; Ta -1.94 0.54 -2.13; Ta -1.94 0.54 2.13; Ta -1.07 2.77 0.00; Ta 2.63 1.40 0.00; Ta -0.69 -2.13 -2.15; Ta -0.69 -2.13 2.15; Ta 2.24 -0.68 2.06; Ta 2.24 -0.68 -2.06; Ta 1.52 -2.86 0.00"}}, "on the N site": {"solution energy, eV": {"against pure N": {"r²SCAN": 4.22, "PBEsol": 4.02, "RPBE": 3.68, "optB86b-vdW": 4.09}, "Ta-rich": {"r²SCAN": 1.95, "PBEsol": 1.75, "RPBE": 2.07, "optB86b-vdW": 1.82}, "N-rich (where Ta vacancies cost nothing)": {"r²SCAN": 3.52, "PBEsol": 4.02, "RPBE": 3.48, "optB86b-vdW": 3.86}}, "agreement": "r²SCAN, PBEsol, RPBE and optB86b-vdW put its value against pure N from 3.68 to 4.22 eV, a spread of 13% of r²SCAN's value.", "in r²SCAN": {"guest's nearest atoms' distances, Å": {"N": [2.2, 2.2, 2.22, 2.29, 2.64], "Ta": [2.73, 2.73, 2.78, 2.79]}, "guest's Bader charge, e": 0.57, "guest's Bader volume, Å³": 10.6, "guest's moment, μB": 0.0, "relaxation volume, Å³": 2.9, "those distances in the perfect crystal, Å": {"Ta": [2.14, 2.14, 2.17, 2.2, 2.21]}, "guest's distance from the site, Å": 1.73, "largest move of a host atom, Å": 0.13, "strain energy of the fixed cell, eV": 0.01, "atoms around the guest (x y z from it, Å)": "N 0.46 -0.15 -2.15; N 0.46 -0.15 2.15; N 1.12 1.92 0.00; N -0.17 -2.28 0.00; N 2.52 -0.79 0.00; Ta -1.57 0.56 2.17; Ta -1.57 0.56 -2.17; Ta -1.03 2.58 0.00; Ta -2.29 -1.59 0.01; Ta -0.30 -2.11 2.20; Ta -0.30 -2.11 -2.20; Ta 1.21 1.79 -2.23; Ta 1.21 1.79 2.23; Ta 2.41 -0.92 2.17; Ta 2.41 -0.92 -2.18; N -0.85 2.61 -2.14; N -0.85 2.61 2.14; Ta 3.21 1.35 0.00", "each Wyckoff site's energy over the lowest, with the quicker settings, eV": [["2b", 1.26], ["8h", 0.0]]}}, "added, as an interstitial": {"solution energy, eV": {"r²SCAN": 2.26, "PBEsol": 2.15, "RPBE": 2.59, "optB86b-vdW": 2.18}, "agreement": "r²SCAN, PBEsol, RPBE and optB86b-vdW put it from 2.15 to 2.59 eV, a spread of 19% of r²SCAN's value.", "in r²SCAN": {"form": "The guest lies off the sites, 2.13 Å from the nearest.", "guest's nearest atoms' distances, Å": {"N": [2.14, 2.14, 2.17, 2.17, 2.17, 2.17]}, "guest's Bader charge, e": 1.2, "guest's Bader volume, Å³": 8.0, "guest's moment, μB": 0.0, "relaxation volume, Å³": 5.4, "atoms around the guest (x y z from it, Å)": "N 0.00 0.00 2.14; N 0.00 0.00 -2.14; N -0.63 -2.07 0.00; N 2.08 -0.63 0.00; N -2.08 0.63 0.00; N 0.63 2.08 0.00; Ta 1.97 -0.75 2.22; Ta -0.76 -1.97 -2.22; Ta -1.97 0.76 -2.22; Ta 0.76 1.97 2.22; Ta -0.76 -1.97 2.22; Ta 0.76 1.97 -2.22; Ta 1.97 -0.76 -2.22; Ta -1.97 0.76 2.22; Ta -2.78 -1.53 0.00; Ta 1.54 -2.78 0.00; Ta 2.78 1.54 0.00; Ta -1.53 2.78 0.00", "strain energy of the fixed cell, eV": 0.02}}}, "compared": {"Ta-rich": {"lowest of these sites": {"r²SCAN": "N site", "PBEsol": "N site", "RPBE": "N site", "optB86b-vdW": "N site"}, "each route's highest saddle over the guest on its lowest site, eV": {"as an interstitial": {"r²SCAN": 5.24, "PBEsol": 5.81, "RPBE": 5.28, "optB86b-vdW": 5.55}}}, "N-rich (where Ta vacancies cost nothing)": {"lowest of these sites": {"r²SCAN": "Ta site", "PBEsol": "Ta site", "RPBE": "Ta site", "optB86b-vdW": "Ta site"}, "each route's highest saddle over the guest on its lowest site, eV": {"as an interstitial": {"r²SCAN": 6.56, "PBEsol": 7.11, "RPBE": 6.32, "optB86b-vdW": 6.83}}}}, "run_times": ["r²SCAN relaxation of the perfect supercell, in our DFT code (135 atoms): 188 s on 16 vCPUs (AMD EPYC).", "r²SCAN single points at the full cutoff, on the fine mesh with a search for lower electronic states, and on the coarse mesh, in our DFT code, 6 runs (135 to 136 atoms): 647 to 3,643 s each on 16 vCPUs (AMD EPYC, Intel Xeon).", "single points in PBEsol, RPBE, optB86b-vdW, in our DFT code, 4 runs (135 to 136 atoms): 191 to 940 s each on 8 vCPUs (AMD EPYC, AMD EPYC 9755, Intel Xeon).", "relaxations of a reference crystal or molecule in each functional, in our DFT code, 8 runs (1 to 9 atoms): 5 to 170 s each on 8 vCPUs (AMD EPYC).", "a search for single sites' forms with the learned potential PET-MAD-S 1.6, which only proposes structures, 2 runs (135 atoms): 95 to 269 s each on 4 vCPUs (AMD EPYC).", "r²SCAN relaxations of one site, in our DFT code, 2 runs (135 atoms): 179 to 982 s each on 8 vCPUs (AMD EPYC, Intel Xeon).", "a search for forms and paths with the learned potential PET-MAD-S 1.6, which only proposes structures, 2 runs (136 atoms): 1,388 to 2,909 s each on 8 vCPUs (Intel Xeon).", "a stretch of the search for the lowest path, which is many r²SCAN relaxations and elastic bands, in our DFT code, 10 runs (136 atoms): 797 to 3,118 s each on 16 vCPUs (AMD EPYC, Intel Xeon).", "a search for forms and paths with the learned potential PET-OMat-S 1.0, which only proposes structures (136 atoms): 1,380 s on 8 vCPUs (AMD EPYC)."]}